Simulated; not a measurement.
{"formula": "K2Ir3O9", "space_group": "I23", "property": "altermagnetism and spin splitting", "method": {"name": "r²SCAN", "program": "dft", "known_error": "Its classing of a given order agreed with a second analysis for all 137 antiferromagnets in our tests, so it is as sure as the calculated order and structure."}, "notes": ["These values belong to the calculated collinear order, which may well not be the real one, and another order would have others.", "The values leave out spin–orbit coupling.", "The remaining notes are on the crystal's structure and ground state.", "Without a U, r²SCAN can turn an insulating oxide or halide with moments into a metal.", "The magnetic orders were compared without spin–orbit coupling, which is strong on Ir, and can change which is lowest.", "r²SCAN can give a metal moments that are too large, or that the real one lacks, and can choose the wrong order."], "values": {"is_altermagnet": false, "largest_spin_moment_within_a_sphere_μB": 0.41}, "structure": {"cell": {"a": 9.391}, "sites": [["K", "8c", 0.1716, 0.1716, 0.1716], ["Ir", "12e", 0.3403, 0.5, 0], ["O", "12d", 0.3642, 0, 0], ["O", "24f", 0.0072, 0.3483, 0.7032]], "relaxed_in": "r²SCAN", "starting_structure": "a guess, made by putting other elements into another crystal's structure, and relaxing or resizing it with learned potentials"}, "ground_state": {"method": "r²SCAN", "program": "dft", "energy_above_hull_meV_per_atom": 0, "magnetic_order": "antiferromagnetic"}, "notes_on_the_results": {"notes": ["In the calculated order, spins are parallel out to 3.00 Å, and opposed in all of the Ir–Ir pairs at 3.53 Å. The real crystal's pattern can be another.", "It isn't an altermagnet, since a translation takes one spin's atoms to the other's, which makes the two spins' bands the same at every k-point. None of the orders that were searched is one.", "The remaining notes are on the crystal's structure and ground state.", "Spin–orbit coupling takes the ground state's density of states at the Fermi level from 0.23 to 0.33 per eV per atom.", "Spin–orbit coupling takes the ground state's largest spin moment from 0.35 to 0.20 μB."]}}